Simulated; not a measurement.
{"material": "I4/mmm Ca₄As₂O(001) on Pnna GeAsSe(001)", "family": "junctions of semiconductors and insulators", "design": {"substrate": "GeAsSe", "film": "Ca4As2O", "fit": 1}, "method": "One abrupt interface between two stoichiometric slabs in vacuum, at 0 K, with the film strained to the substrate. Indices are on the axes of each space group's standard setting. Each crystal was relaxed beforehand in r²SCAN+rVV10 in VASP. The learned potential PET-MAD ranked its faces and endings, and with D3 chose the arrangement, and but for magnetic metals and some other magnets set the film's thinning and inner displacements and each slab's far face, which DFT holds as they are. r²SCAN+rVV10 in our DFT code (PAW, 480 eV, dipole correction) relaxed up to 6 Å on each side of the interface, and the same atoms of each slab alone, for up to three pairs of endings. The values are those of the pair with the highest work of separation less the cost of its two cuts, which is the potential's less what the bare slabs gain in DFT. Band edges are those of the unstrained bulk crystals in HSE06, plus any spin–orbit shift from r²SCAN in VASP, lined up by the atoms' potentials in each slab's middle, and followed to the interface along any field there.", "check_against_measurements": {"summary": "The valence offsets were compared with published measurements on 103 pairs, whatever face was measured, and the conduction offsets on 40, many of them derived from measured gaps. They were 0.91 and 0.93 eV off (root mean square). Half of the valence offsets were within 0.38 eV, but 19 missed by over 1 eV, and the worst by 3.9 eV. Sorted afterwards, those with a face that is said to be made neutral by a partly filled plane, or with a warning of a field, did no better than predicting no change, and those with a gap of over 6 eV were about 1.2 eV off. The work and the dipole are unchecked. About a fifth of the library was added after this comparison: most of its magnets, ordered alloys and semimetals, every crystal of over 24 atoms, and those with Pr, Nd or a noble gas.", "properties": {"valence offset": {"bar": "missed, with a mean error in a change of 0.92 eV, against a bar of 0.35 and 1.76 for predicting no change", "least_change_taken_as_resolved": "0.95 eV"}, "conduction offset": {"bar": "missed, with a mean error in a change of 0.70 eV, against a bar of 0.35 and 1.42 for predicting no change", "least_change_taken_as_resolved": "0.95 eV"}}}, "known_limit": "Our DFT code often warns that a k-mesh, which is shifted off Γ, lacks the crystal's symmetry. For 107 bulk crystals with that warning, the HSE06 gaps were within 0.1 eV of VASP's. Its effect on the slabs is untested.", "warnings": ["Nothing tests how far the two crystals would react in time, or whether this interface could be grown. Other faces, endings or oxygen contents can give very different values."], "substrate": {"formula": "GeAsSe", "space_group": "Pnna", "lattice_lengths_A": [5.091, 10.189, 11.843], "face": "(001)", "cells_in_the_ending": 1, "outer_planes_before_relaxing": "As₂Se₂, Ge₃ at 1.6 Å, Ge at 1.8 Å", "on_the_relaxed_bare_face": "each element's outermost atom lies at a depth of 0.0 Å for Se, 0.3 Å for As and 1.5 Å for Ge", "hse06_gap_eV": 2.28, "r2scan_rvv10_gap_without_spin_orbit_coupling_eV": 1.83, "spin_orbit_coupling_included": true, "bare_ionisation_energy_eV": 6.04, "bare_electron_affinity_eV": 3.76}, "film": {"formula": "Ca4As2O", "space_group": "I4/mmm", "lattice_lengths_A": [4.53, 4.53, 15.358], "face": "(001)", "cells_in_the_ending": 1, "outer_planes_before_relaxing": "Ca, As at 0.5 Å, Ca₂O at 2.6 Å", "on_the_relaxed_bare_face": "each element's outermost atom lies at a depth of 0.0 Å for Ca, 0.4 Å for As and 2.5 Å for O", "note": "The lattice lengths are the unstrained crystal's, and the bare levels the strained film's.", "hse06_gap_eV": 1.86, "r2scan_rvv10_gap_without_spin_orbit_coupling_eV": 1.55, "spin_orbit_coupling_included": true, "bare_ionisation_energy_eV": 3.94, "bare_electron_affinity_eV": 2.08}, "fit": "5 cells of Ca₄As₂O(001) on 2 of GeAsSe(001), with [120] along [100], in 103.7 Å² and 201 atoms; the film is strained by +0.6% and +0.5% in the plane and −0.1% along its normal", "values": {"valence_offset_eV": 1.28, "conduction_offset_eV": 0.86, "work_of_separation_J_per_m2": 0.48, "shortest_distance_across_A": 3.09, "interface_dipole_eV": -0.81, "alignment": "staggered (type II), with the lower conduction edge in GeAsSe and the higher valence edge in Ca₄As₂O"}, "standard_errors": {}, "definitions": {"valence_offset_eV": "The film's valence edge less the substrate's.", "conduction_offset_eV": "The film's conduction edge less the substrate's.", "work_of_separation_J_per_m2": "The energy to part the interface into two relaxed slabs, with the film still strained.", "shortest_distance_across_A": "The shortest distance between an atom of the substrate and one of the film.", "interface_dipole_eV": "How far joining raises the film's levels against the substrate's, from where a common vacuum level puts them."}, "search": ["the learned potential PET-MAD, with D3's dispersion, relaxed 32 placings, and has a work of separation of 0.57 J/m² for this one", "GeAsSe ends, before relaxing and in one cell of its face, in As₂Se₂, Ge₃ at 1.6 Å, Ge at 1.8 Å", "Ca₄As₂O ends, before relaxing and in one cell of its face, in Ca, As at 0.5 Å, Ca₂O at 2.6 Å"], "other_endings": [], "bonding": "shortest distance across 3.09 Å (Ca–As, the film's atom first); contacts within 1.17 times their covalent radii and 0.7 Å of both atoms' shortest: Ca–As 2.9 per nm² at 3.09–3.39 Å, Ca–Se 4.8 per nm² at 3.13–3.42 Å", "structure": {"cell_A": [[10.182, 0.0, 0.0], [0.0, 10.189, 0.0], [0.0, 0.0, 57.6]], "symbols": "Se Se As As Ge Ge Ge Ge As As Se Se Se Se As As Ge Ge Ge Ge As As Se Se Se Se As As Ge Ge Ge Ge As As Se Se Se Se As As Ge Ge Ge Ge As As Se Se Se Se As As Ge Ge Ge Ge As As Se Se Se Se As As Ge Ge Ge Ge As As Se Se Se Se As As Ge Ge Ge Ge As As Se Se Se Se As As Ge Ge Ge Ge As As Se Se Ca As Ca Ca O As Ca Ca As Ca Ca O As Ca Ca As Ca Ca O As Ca Ca As Ca Ca O As Ca Ca As Ca Ca O As Ca Ca As Ca Ca O As Ca Ca As Ca Ca O As Ca Ca As Ca Ca O As Ca Ca As Ca Ca O As Ca Ca As Ca Ca O As Ca Ca As Ca Ca O As Ca Ca As Ca Ca O As Ca Ca As Ca Ca O As Ca Ca As Ca Ca O As Ca Ca As Ca Ca O As Ca", "substrate_atoms": 96, "positions_from_the_learned_potential_A": [[4.74, 1.58, 6.7], [2.9, 8.61, 6.69], [0.4, 5.96, 6.97], [2.15, 4.23, 6.97], [3.82, 10.19, 8.18], [1.52, 7.64, 8.37], [1.03, 2.56, 8.37], [3.82, 5.1, 8.57], [0.41, 9.31, 9.78], [2.15, 0.88, 9.77], [4.72, 3.49, 10.05], [2.92, 6.7, 10.05], [0.36, 6.69, 12.67], [2.18, 3.5, 12.67], [4.69, 0.87, 12.91], [2.95, 9.32, 12.91], [1.27, 5.09, 14.16], [3.6, 2.55, 14.33], [4.04, 7.64, 14.33], [1.27, 0.0, 14.51], [4.69, 4.22, 15.76], [2.95, 5.97, 15.76], [0.36, 8.6, 16.0], [2.18, 1.59, 16.0], [4.73, 1.59, 18.59], [2.91, 8.6, 18.59], [0.4, 5.97, 18.83], [2.15, 4.22, 18.83], [3.82, 0.0, 20.08], [1.5, 7.64, 20.26], [1.05, 2.55, 20.26], [3.82, 5.09, 20.43], [0.4, 9.32, 21.68], [2.15, 0.87, 21.68], [4.73, 3.5, 21.92], [2.91, 6.69, 21.92], [0.36, 6.59, 24.38], [2.22, 3.42, 24.65], [4.7, 0.9, 24.96], [3.03, 9.25, 24.86], [1.27, 5.12, 25.98], [3.5, 2.47, 26.41], [4.09, 7.67, 26.4], [1.21, 10.1, 26.29], [4.63, 4.21, 27.71], [2.89, 5.96, 27.66], [0.22, 8.48, 27.74], [2.07, 1.34, 28.03], [9.83, 1.58, 6.7], [7.99, 8.61, 6.69], [5.49, 5.96, 6.97], [7.24, 4.23, 6.97], [8.91, 10.19, 8.18], [6.61, 7.64, 8.37], [6.12, 2.56, 8.37], [8.91, 5.1, 8.57], [5.5, 9.31, 9.78], [7.24, 0.88, 9.77], [9.81, 3.49, 10.05], [8.02, 6.7, 10.05], [5.46, 6.69, 12.67], [7.27, 3.5, 12.67], [9.78, 0.87, 12.91], [8.04, 9.32, 12.91], [6.36, 5.09, 14.16], [8.69, 2.55, 14.33], [9.13, 7.64, 14.33], [6.36, 0.0, 14.51], [9.78, 4.22, 15.76], [8.04, 5.97, 15.76], [5.46, 8.6, 16.0], [7.27, 1.59, 16.0], [9.82, 1.59, 18.59], [8.0, 8.6, 18.59], [5.49, 5.97, 18.83], [7.24, 4.22, 18.83], [8.91, 0.0, 20.08], [6.59, 7.64, 20.26], [6.14, 2.55, 20.26], [8.91, 5.09, 20.43], [5.49, 9.32, 21.68], [7.24, 0.87, 21.68], [9.82, 3.5, 21.92], [8.0, 6.69, 21.92], [5.4, 6.67, 24.7], [7.23, 3.55, 24.5], [9.77, 0.84, 24.67], [7.94, 9.34, 24.73], [6.32, 5.02, 26.1], [8.74, 2.59, 26.07], [9.07, 7.56, 25.99], [6.43, 0.03, 26.49], [9.82, 4.23, 27.58], [8.05, 5.95, 27.57], [5.51, 8.68, 28.1], [7.47, 1.68, 27.9], [7.76, 7.77, 50.91], [6.74, 0.65, 50.51], [5.73, 8.79, 48.4], [8.78, 9.81, 48.4], [7.76, 7.77, 48.44], [6.75, 0.64, 46.31], [7.76, 7.77, 45.78], [6.75, 0.64, 43.36], [7.76, 7.77, 42.83], [8.78, 9.81, 40.73], [5.73, 8.79, 40.73], [6.75, 0.64, 40.73], [5.73, 3.7, 38.64], [6.75, 0.64, 38.1], [7.76, 7.77, 35.69], [6.75, 0.64, 35.15], [5.72, 8.79, 33.05], [8.79, 9.81, 33.02], [7.76, 7.77, 33.1], [6.72, 0.61, 31.02], [5.76, 3.65, 30.5], [9.8, 1.66, 50.91], [8.78, 4.72, 50.51], [7.76, 2.68, 48.4], [0.63, 3.7, 48.4], [9.8, 1.66, 48.44], [8.78, 4.72, 46.31], [9.8, 1.66, 45.78], [8.78, 4.72, 43.36], [9.8, 1.66, 42.83], [0.64, 3.7, 40.73], [7.76, 2.68, 40.73], [8.78, 4.72, 40.73], [7.76, 7.77, 38.64], [8.78, 4.72, 38.1], [9.8, 1.66, 35.69], [8.78, 4.72, 35.15], [7.78, 2.66, 33.07], [0.62, 3.69, 33.04], [9.8, 1.66, 33.26], [8.77, 4.68, 30.99], [7.69, 7.7, 30.35], [3.69, 9.81, 50.91], [2.67, 2.68, 50.51], [1.65, 0.64, 48.4], [4.71, 1.66, 48.4], [3.69, 9.81, 48.44], [2.67, 2.68, 46.31], [3.69, 9.81, 45.78], [2.67, 2.68, 43.36], [3.69, 9.81, 42.83], [4.71, 1.66, 40.73], [1.65, 0.64, 40.73], [2.67, 2.68, 40.73], [1.65, 5.74, 38.64], [2.67, 2.68, 38.1], [3.69, 9.81, 35.69], [2.67, 2.68, 35.15], [1.64, 0.66, 33.06], [4.7, 1.65, 33.08], [3.69, 9.82, 33.13], [2.68, 2.72, 30.99], [1.66, 5.78, 30.5], [5.73, 3.69, 50.91], [4.71, 6.76, 50.51], [3.69, 4.72, 48.4], [6.74, 5.74, 48.4], [5.73, 3.7, 48.44], [4.71, 6.75, 46.31], [5.73, 3.7, 45.78], [4.71, 6.75, 43.36], [5.73, 3.7, 42.83], [6.75, 5.73, 40.73], [3.69, 4.72, 40.73], [4.71, 6.75, 40.73], [3.69, 9.81, 38.64], [4.71, 6.75, 38.1], [5.73, 3.7, 35.69], [4.71, 6.75, 35.15], [3.69, 4.72, 33.06], [6.76, 5.73, 33.06], [5.73, 3.69, 33.05], [4.72, 6.74, 30.96], [3.68, 9.88, 30.36], [1.66, 5.73, 50.91], [0.64, 8.8, 50.51], [9.8, 6.76, 48.4], [2.67, 7.77, 48.4], [1.65, 5.74, 48.44], [0.64, 8.79, 46.31], [1.65, 5.73, 45.78], [0.64, 8.79, 43.36], [1.66, 5.74, 42.83], [2.67, 7.77, 40.73], [9.8, 6.75, 40.73], [0.64, 8.79, 40.73], [9.8, 1.66, 38.64], [0.64, 8.79, 38.1], [1.65, 5.74, 35.69], [0.64, 8.79, 35.15], [9.79, 6.76, 33.05], [2.68, 7.8, 33.06], [1.65, 5.74, 33.01], [0.67, 8.83, 31.03], [9.8, 1.67, 30.16]], "relaxed_positions_A": [[4.74, 1.58, 6.7], [2.9, 8.61, 6.69], [0.4, 5.96, 6.97], [2.15, 4.23, 6.97], [3.82, 10.19, 8.18], [1.52, 7.64, 8.37], [1.03, 2.56, 8.37], [3.82, 5.1, 8.57], [0.41, 9.31, 9.78], [2.15, 0.88, 9.77], [4.72, 3.49, 10.05], [2.92, 6.7, 10.05], [0.36, 6.69, 12.67], [2.18, 3.5, 12.67], [4.69, 0.87, 12.91], [2.95, 9.32, 12.91], [1.27, 5.09, 14.16], [3.6, 2.55, 14.33], [4.04, 7.64, 14.33], [1.27, 0.0, 14.51], [4.69, 4.22, 15.76], [2.95, 5.97, 15.76], [0.36, 8.6, 16.0], [2.18, 1.59, 16.0], [4.73, 1.59, 18.59], [2.91, 8.6, 18.59], [0.4, 5.97, 18.83], [2.15, 4.22, 18.83], [3.82, 0.0, 20.08], [1.5, 7.64, 20.26], [1.05, 2.55, 20.26], [3.82, 5.09, 20.43], [0.4, 9.32, 21.68], [2.15, 0.87, 21.68], [4.73, 3.5, 21.92], [2.91, 6.69, 21.92], [0.4, 6.64, 24.34], [2.19, 3.36, 24.65], [4.71, 0.89, 24.99], [3.03, 9.27, 24.89], [1.28, 5.12, 25.92], [3.51, 2.47, 26.42], [4.11, 7.67, 26.4], [1.24, 10.14, 26.37], [4.64, 4.23, 27.69], [2.89, 5.94, 27.63], [0.25, 8.47, 27.77], [2.11, 1.4, 28.11], [9.83, 1.58, 6.7], [7.99, 8.61, 6.69], [5.49, 5.96, 6.97], [7.24, 4.23, 6.97], [8.91, 10.19, 8.18], [6.61, 7.64, 8.37], [6.12, 2.56, 8.37], [8.91, 5.1, 8.57], [5.5, 9.31, 9.78], [7.24, 0.88, 9.77], [9.81, 3.49, 10.05], [8.02, 6.7, 10.05], [5.46, 6.69, 12.67], [7.27, 3.5, 12.67], [9.78, 0.87, 12.91], [8.04, 9.32, 12.91], [6.36, 5.09, 14.16], [8.69, 2.55, 14.33], [9.13, 7.64, 14.33], [6.36, 0.0, 14.51], [9.78, 4.22, 15.76], [8.04, 5.97, 15.76], [5.46, 8.6, 16.0], [7.27, 1.59, 16.0], [9.82, 1.59, 18.59], [8.0, 8.6, 18.59], [5.49, 5.97, 18.83], [7.24, 4.22, 18.83], [8.91, 0.0, 20.08], [6.59, 7.64, 20.26], [6.14, 2.55, 20.26], [8.91, 5.09, 20.43], [5.49, 9.32, 21.68], [7.24, 0.87, 21.68], [9.82, 3.5, 21.92], [8.0, 6.69, 21.92], [5.43, 6.71, 24.68], [7.22, 3.5, 24.49], [9.79, 0.83, 24.72], [7.95, 9.37, 24.77], [6.33, 5.02, 26.05], [8.72, 2.57, 26.1], [9.12, 7.58, 25.98], [6.43, 0.01, 26.56], [9.82, 4.26, 27.55], [8.07, 5.96, 27.53], [5.48, 8.65, 28.17], [7.46, 1.67, 27.95], [7.76, 7.77, 50.89], [6.74, 0.65, 50.49], [5.72, 8.8, 48.38], [8.77, 9.81, 48.38], [7.75, 7.78, 48.43], [6.74, 0.64, 46.29], [7.75, 7.78, 45.76], [6.74, 0.64, 43.35], [7.75, 7.78, 42.81], [8.77, 9.81, 40.72], [5.72, 8.79, 40.72], [6.74, 0.64, 40.71], [5.72, 3.7, 38.62], [6.74, 0.64, 38.09], [7.75, 7.78, 35.67], [6.74, 0.64, 35.14], [5.71, 8.79, 33.03], [8.77, 9.81, 33.02], [7.75, 7.77, 32.99], [6.7, 0.61, 30.99], [5.75, 3.65, 30.51], [9.79, 1.66, 50.89], [8.77, 4.72, 50.49], [7.75, 2.68, 48.38], [0.62, 3.7, 48.38], [9.79, 1.66, 48.43], [8.77, 4.72, 46.29], [9.79, 1.66, 45.76], [8.77, 4.72, 43.35], [9.79, 1.66, 42.81], [0.63, 3.7, 40.72], [7.75, 2.68, 40.72], [8.77, 4.72, 40.71], [7.75, 7.78, 38.62], [8.77, 4.72, 38.09], [9.79, 1.66, 35.67], [8.77, 4.72, 35.14], [7.76, 2.67, 33.06], [0.62, 3.7, 33.03], [9.79, 1.66, 33.01], [8.75, 4.69, 30.96], [7.71, 7.71, 30.41], [3.68, 9.81, 50.89], [2.66, 2.69, 50.49], [1.64, 0.65, 48.38], [4.7, 1.66, 48.38], [3.68, 9.81, 48.43], [2.66, 2.68, 46.29], [3.68, 9.81, 45.76], [2.66, 2.68, 43.35], [3.68, 9.81, 42.81], [4.7, 1.66, 40.72], [1.64, 0.64, 40.72], [2.66, 2.68, 40.71], [1.64, 5.74, 38.62], [2.66, 2.68, 38.09], [3.68, 9.81, 35.67], [2.66, 2.68, 35.14], [1.64, 0.65, 33.04], [4.7, 1.66, 33.06], [3.68, 9.82, 33.05], [2.69, 2.73, 30.97], [1.67, 5.77, 30.5], [5.72, 3.7, 50.89], [4.7, 6.76, 50.49], [3.68, 4.72, 48.38], [6.73, 5.74, 48.38], [5.72, 3.7, 48.43], [4.7, 6.76, 46.29], [5.72, 3.7, 45.76], [4.7, 6.76, 43.35], [5.72, 3.7, 42.81], [6.74, 5.74, 40.72], [3.68, 4.72, 40.72], [4.7, 6.76, 40.71], [3.68, 9.81, 38.62], [4.7, 6.76, 38.09], [5.72, 3.7, 35.67], [4.7, 6.76, 35.14], [3.69, 4.73, 33.05], [6.74, 5.73, 33.04], [5.72, 3.7, 33.02], [4.7, 6.75, 30.94], [3.67, 9.87, 30.4], [1.65, 5.73, 50.89], [0.63, 8.8, 50.49], [9.79, 6.76, 48.38], [2.66, 7.78, 48.38], [1.64, 5.74, 48.43], [0.63, 8.79, 46.29], [1.64, 5.74, 45.76], [0.63, 8.8, 43.35], [1.65, 5.74, 42.81], [2.66, 7.78, 40.72], [9.79, 6.76, 40.72], [0.63, 8.79, 40.71], [9.79, 1.66, 38.62], [0.63, 8.79, 38.09], [1.65, 5.74, 35.67], [0.63, 8.79, 35.14], [9.79, 6.76, 33.03], [2.67, 7.79, 33.04], [1.64, 5.74, 32.98], [0.66, 8.83, 31.0], [9.75, 1.67, 30.39]], "largest_force_eV_per_A": 0.03}, "run_times": ["structure search with the learned potential PET-MAD and D3 (201 atoms): 468 s on 16 vCPUs (AMD EPYC).", "r²SCAN+rVV10 potentials and edges of a bulk crystal in our DFT code, 2 runs (7 to 24 atoms): 5 to 32 s each on 16 vCPUs (AMD EPYC, Intel Xeon).", "HSE06 band edges of a bulk crystal in our DFT code (24 atoms): 33 s on 60 vCPUs (Intel Xeon).", "HSE06 band edges of a bulk crystal in our DFT code (7 atoms): 9 s on 16 vCPUs (AMD EPYC).", "r²SCAN+rVV10 relaxation of a slab in our DFT code, 3 runs (96 to 201 atoms): 76 to 1,295 s each on 16 vCPUs (AMD EPYC, Intel Xeon).", "r²SCAN+rVV10 single point of a slab in our DFT code, 3 runs (96 to 201 atoms): 44 to 573 s each on 16 vCPUs (AMD EPYC, Intel Xeon)."]}